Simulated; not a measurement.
{"formula": "Ta5Te8", "space_group": "C2/m", "property": "magnetic ground state among collinear orders", "method": {"name": "r²SCAN+rVV10", "program": "dft", "known_error": "On metals with no moment on V to Ni or in an f shell in our tests, it told rightly whether a magnet has a net moment or is an antiferromagnet in 4 of 7, gave moments to 7 of 18 that have no magnetic order, and made weak magnets' moments several times too large. Its competing phases and elements may have used any of our builds. Put on one zero, their energies agreed within 0.13 meV per atom in nine of ten, but about one magnetic run in fifty ended in another state."}, "notes": ["The moments are spins alone, and a site's is that within a sphere whose radius is about 0.4 of its atom's shortest bond.", "A label such as Ta1 counts that element's sites, in the structure's order.", "The values with spin–orbit coupling rest on a further run, with no atom moved and the spins started along c. All the others leave it out.", "The polarisation is averaged over about 0.1 eV.", "The magnetic orders were compared without spin–orbit coupling, which is strong on Ta, and can change which is lowest.", "r²SCAN+rVV10 can give a metal moments that are too large, or that the real one lacks, and can choose the wrong order."], "caution": "Some of these results are doubtful; see the notes after them.", "values": {"magnetic_order": "ferromagnetic", "kind_of_order_is_decided_in_this_method": false, "net_moment_μB_per_formula_unit": 1.37, "magnetisation_T": 0.048, "site_moments_μB": {"Ta1": 0.88}, "spin_polarisation_at_fermi_level_percent": 57, "with_spin_orbit": {"sizes_of_spin_moments_μB": {"Ta": {"from": 0.02, "to": 0.84}}, "net_spin_moment_μB_per_formula_unit": 1.28}, "without_it_on_the_same_k_points": {"sizes_of_spin_moments_μB": {"Ta": {"from": 0.01, "to": 0.86}}, "net_spin_moment_μB_per_formula_unit": 1.28}, "list_of_orders": [{"order": "parallel spins", "energy_meV_per_magnetic_atom": 0}, {"order": "spins opposed in half of the Ta1–Ta1 pairs at 7.58 Å and half at 7.64 Å", "energy_meV_per_magnetic_atom": 5.5}, {"order": "spins opposed in 1/4 of the Ta1–Ta1 pairs at 7.58 Å and 3/4 at 7.64 Å", "energy_meV_per_magnetic_atom": 9.3}, {"order": "spins opposed in none of the Ta1–Ta1 pairs at 7.58 Å and all at 7.64 Å", "energy_meV_per_magnetic_atom": 9.8}, {"order": "spins opposed in all of the Ta1–Ta1 pairs at 7.58 Å and none at 7.64 Å", "energy_meV_per_magnetic_atom": 14.9}]}, "structure": {"cell": {"a": 13.019, "b": 7.769, "c": 9.18, "beta": 134.25}, "sites": [["Ta", "2a", 0, 0, 0], ["Ta", "4h", 0, 0.3131, 0.5], ["Ta", "4i", 0.2923, 0, 0.5072], ["Te", "4i", 0.0102, 0, 0.7024], ["Te", "4i", 0.4169, 0, 0.1799], ["Te", "8j", 0.2046, 0.2619, 0.2405]], "relaxed_in": "r²SCAN+rVV10", "starting_structure": "a guess, made by putting other elements into another crystal's structure, and relaxing or resizing it with learned potentials"}, "ground_state": {"method": "r²SCAN+rVV10", "program": "dft", "energy_above_hull_meV_per_atom": 52}, "notes_on_the_results": {"notes": ["By their coarse meshes of k-points, the list's energies can be several meV off.", "The magnetic order is undecided, since the lowest states are too close to rank with confidence. One of them has a net moment of 0.2 μB per formula unit, and the values are for another.", "This is the lowest state found from seven collinear starts. The list's distances and energies, per magnetic atom, are from rougher runs with fewer k-points, on the structure relaxed from parallel spins. With the two compared states relaxed and with the full k-points, the best other state (spins opposed in none of the pairs at 7.58 Å and all at 7.64 Å) lies 3.3 meV per magnetic atom higher. The list leaves out further states, from +22 up. The atoms that count as magnetic here are 1/5 of the Ta."]}}